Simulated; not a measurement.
{"reaction": "Ru(C2H5)Cp(CO)2 + SiH3N(CH3)2 → Ru(N(CH3)2)Cp(CO)2 + SiH3CH2CH3", "what": "Exchange of ligands in the gas: C2H5 on Ru changes places with N(CH3)2 on the Si of SiH3N(CH3)2.", "abbreviations": {"Cp": "cyclopentadienyl, C5H5"}, "about": "One reaction of two uncharged molecules in the gas. The first is a precursor for atomic layer or chemical vapour deposition, a fragment of one or the product of its earlier exchanges, and the other a co-reactant, etchant, by-product or radical that it may meet. Such reactions run where doses overlap, and are only analogues of those on a surface. The reaction was listed by rule, so the same pair may react faster in another way, and its molecules may never have been made. Each is taken as a monomer, though some, such as BH3 and many of Al's, dimerise. Formulas show which atoms are joined, and no multiple bonds.", "method": {"program": "PySCF 2.15.1, in Gaussian basis sets with density fitting. Elements beyond Kr have scalar-relativistic core potentials, and lighter ones no relativity.", "search": "The learned potential OrbMol-v2 searched each molecule's shapes, conformers and spins. It sought the path from random guesses with the bonds half made, and by drawing the free molecules together, and followed each saddle down on both sides. Isomers of one complex are taken to interconvert freely.", "structures": "The lowest few forms of each molecule and the lowest path's saddles were relaxed in ωB97X-D3(BJ), in def2-TZVP with def2-SVP on C and H. So were that path's intermediates, and the reactants' complex and the deepest one where the potential binds them by over 34 kJ/mol, in one whole spin. That functional also gave the harmonic vibrations (by finite differences), the dipoles, the Mayer bond orders and the Hirshfeld charges, whose free atoms are spherical, spin-restricted Hartree–Fock ones.", "energies": "Single points on those structures in def2-TZVPD, with no counterpoise correction. ωB97M-V is the main method, and each molecule has the spin that is lowest in it. Open shells are unrestricted, and so is a singlet saddle, pair's complex or molecule with a partly filled d shell, where ωB97X-D3(BJ) finds that lower. Those states were tested for stability only in that functional, from which the others start. The d⁰ molecules of Cr, Ru and Os were tested too, unless a doubt says otherwise, but are taken as open shells only where all four functionals prefer that by 8 kJ/mol or more, since exact exchange favours it. Other singlet molecules are restricted and untested. r²SCAN has no exact exchange, and usually puts barriers too low. Spin–orbit coupling is left out, but for the levels of free O, OH and halogen atoms, which are from separate first-order PBE0 runs in our DFT code.", "thermal_terms": "Ideal gases at 1 bar, of rigid rotors with unscaled harmonic vibrations, each in one conformer. The entropy of modes under about 100 cm⁻¹ is damped by Grimme's formula. All the methods share these terms.", "rates": "Transition-state theory from the free reactants over each saddle, with Eckart's tunnelling. That is in series with their meeting, as hard spheres 5 Å across, and with the products' parting, by detailed balance with such a meeting (or for a single product, with its falling apart at kT/h). They're forward rates, in the limit of high pressure, with any complex in a steady state. An error of 10 kJ/mol changes one eightfold at 300 °C. The shared entropies' error can be tenfold too, and isn't in the spread."}, "known_errors": ["Against measurements on small molecules, ωB97M-V missed three of our five marks. Its reaction enthalpies are off by 7 kJ/mol on average (8%) in 27 cases with no transition metal, which passed, and by 20 (24%) in 14 with one, which missed. Its 16 rates of abstraction are off threefold on average, which passed. Its 12 other rates are off twentyfold, and their changes between like cases by 106%, which missed. The worst are its only two of transition metals: Ti(NMe2)4 with NH3 is ten million times too slow, for no known reason, and Fe(CO)4 with H2, which changes spin, 20,000 times too fast. Its 20 activation energies are off by 7 kJ/mol (42%), which missed. In that order CCSD(T), which lacks that Ti case, is off by 6%, 16%, elevenfold, eightfold and 21%. Four more cases have no calculated rate. Nearly all the rates are of silanes and germanes, and none is of Mo, W, Ru, Rh or Ir, nor of an exchange between centres, a silylation, an addition to an oxo or a transfer of O.", "In 47 random cases with a rate, most of them small, a separate search from other random starts gave one over ten times higher in 1 (2%), by 300,000 times, and over ten times lower in 2.", "DFT refines only the potential's lowest saddle for a stage, unless that fails. "], "molecules": {"Ru(C2H5)Cp(CO)2": {"spin": "singlet", "reacting_bonds": ["Ru–C 2.13 Å, order 0.91"], "charges_e": ["Ru +0.33"], "dipole_D": 2.94, "symmetry_number": 1}, "SiH3N(CH3)2": {"spin": "singlet", "reacting_bonds": ["Si–N 1.72 Å, order 1.11"], "charges_e": ["Si +0.34"], "dipole_D": 1.06, "symmetry_number": 1}, "Ru(N(CH3)2)Cp(CO)2": {"spin": "singlet", "reacting_bonds": ["Ru–N 2.07 Å, order 0.82"], "charges_e": ["Ru +0.38"], "dipole_D": 3.09, "symmetry_number": 1}, "SiH3CH2CH3": {"spin": "singlet", "reacting_bonds": ["Si–C 1.87 Å, order 1.06"], "charges_e": ["Si +0.30"], "dipole_D": 0.87, "symmetry_number": 1}}, "reaction_enthalpy_at_298_K_kJ_mol": {"ωB97M-V": 71.1, "PW6B95-D3(BJ)": 69.3, "PBE0-D3(BJ)": 68.5, "r²SCAN-D4": 60.7, "range": "10.4 kJ/mol, 15% of their mean size", "signs": "agree"}, "of_which_zero_point_kJ_mol": -2.8, "reaction_entropy_at_298_K_J_mol_K": -9.9, "ωB97M-V_reaction_free_energy_at_1_bar_kJ_mol": {"100 °C": 74.7, "200 °C": 75.6, "300 °C": 76.5, "400 °C": 77.3}, "paths": [{"whole_spin": "singlet", "tries": 296, "path": "The lowest that one search found. A lower one may exist.", "another_search": "Those tries were in two searches, of which the other gave a path that DFT didn't confirm whole.", "stages": [{"saddle_between": "the reactants' complex and an intermediate with both the old and the new bonds, by descents in DFT", "imaginary_mode_cm-1": "336i", "enthalpy_over_the_free_reactants_at_298_K_kJ_mol": {"ωB97M-V": 245.9, "PW6B95-D3(BJ)": 239.5, "PBE0-D3(BJ)": 233.8, "r²SCAN-D4": 227.1, "range": "18.8 kJ/mol, 8% of their mean size", "signs": "agree"}, "of_which_zero_point_kJ_mol": 1.7, "entropy_at_298_K_J_mol_K": -213.6, "parting": ["Ru–C 2.37 Å, order 0.38", "Si–N 1.88 Å, order 0.67"], "forming": ["Ru–N 2.08 Å, order 0.51", "Si–C 2.16 Å, order 0.62"], "charge_on_the_first_reactants_atoms_e": 0.09, "structure_Å": "Ru 0.00 0.00 0.00; C -0.06 2.35 -0.32; H -0.93 2.91 -0.69; H -0.56 1.88 0.57; C 0.98 3.32 0.25; H 1.25 4.07 -0.51; H 1.92 2.83 0.54; H 0.62 3.87 1.14; C 0.74 -1.77 2.79; H 0.98 -2.80 3.05; C -0.53 -1.22 2.72; H -1.47 -1.73 2.95; C -0.44 0.14 2.22; H -1.20 0.90 2.43; C 0.98 0.42 2.07; H 1.43 1.40 1.94; C 1.67 -0.78 2.34; H 2.75 -0.91 2.26; C -1.65 -0.16 -0.80; O -2.71 -0.28 -1.20; C 0.17 -1.87 0.00; O 0.25 -3.00 -0.09; C 2.48 0.35 -1.47; H 3.04 0.65 -2.37; H 2.89 -0.60 -1.10; H 2.62 1.12 -0.69; N 1.05 0.22 -1.79; C 0.88 -0.83 -2.81; H -0.19 -0.92 -3.06; H 1.43 -0.56 -3.72; H 1.25 -1.80 -2.44; Si 0.38 1.87 -2.38; H -1.03 1.62 -2.78; H 0.72 3.33 -2.39; H 1.12 1.61 -3.70"}]}], "rates": {"°C": [100, 200, 300, 400], "log10_rate_constant_cm3_per_molecule_and_s": {"ωB97M-V": [-52.0, -44.5, -39.6, -36.1], "PW6B95-D3(BJ)": [-51.1, -43.8, -39.0, -35.6], "PBE0-D3(BJ)": [-50.3, -43.2, -38.5, -35.2], "r²SCAN-D4": [-49.3, -42.4, -37.9, -34.7], "range": [2.7, 2.1, 1.7, 1.4]}, "ωB97M-V_log10_chance_per_collision": [-42.4, -35.0, -30.1, -26.7], "ωB97M-V_limited_at_300_°C_by": "a saddle", "ωB97M-V_tunnelling_factor_at_the_highest_saddle": [1.1, 1.0, 1.0, 1.0]}, "doubts": ["Some of these results are doubtful; see the notes after them."], "notes_on_the_results": {"doubts": ["In DFT the singlet path stops at an intermediate, and the rest of the way wasn't followed, so a higher saddle may have been missed."]}, "run_times": ["search over shapes, conformers and spins, with the learned potential OrbMol-v2, 4 runs (11 to 24 atoms): 15 to 269 s each on 4 vCPUs (AMD EPYC).", "ωB97X-D3(BJ) relaxations and vibrations, and single points in four functionals, in PySCF (22 atoms): 4,046 s on 8 vCPUs (AMD EPYC).", "ωB97X-D3(BJ) relaxations and vibrations, and single points in four functionals, in PySCF, 2 runs (11 to 13 atoms): 109 to 245 s each on 4 vCPUs (AMD EPYC).", "ωB97X-D3(BJ) relaxations and vibrations, and single points in four functionals, in PySCF (24 atoms): 2,848 s on 16 vCPUs (AMD EPYC).", "search for a reaction's path, with the learned potential OrbMol-v2, 3 runs (35 atoms): 2,418 to 5,246 s each on 16 vCPUs (AMD EPYC).", "ωB97X-D3(BJ) saddle search and vibrations, and single points in four functionals, in PySCF, 2 runs (35 atoms): 14,639 to 24,439 s each on 16 vCPUs (AMD EPYC, Intel Xeon)."]}